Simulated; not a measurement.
{"formula": "FrRb3Au4", "space_group": "R-3m", "property": "band gap", "method": {"name": "HSE06, without phonons or spin–orbit coupling, but for the values that name the coupling", "program": "dft", "known_error": "In our tests on 27 semiconductors to which it gave under 1 eV, HSE06 missed the measured gap by 0.2 eV on average."}, "notes": ["The change that spin–orbit coupling makes to the gap is from HSE06 made self-consistent with it.", "Coordinates of k are in the reciprocal axes of the conventional cell.", "The remaining notes are on the crystal's structure and ground state.", "Nearly all the compounds of Fr from which the hull is built are copies of like elements' compounds, so a missing competing phase is likelier than usual."], "structure": {"cell": {"a": 5.882, "c": 28.943}, "sites": [["Fr", "3a", 0, 0, 0], ["Rb", "3b", 0, 0, 0.5], ["Rb", "6c", 0, 0, 0.2491], ["Au", "6c", 0, 0, 0.1277], ["Au", "6c", 0, 0, 0.3786]], "relaxed_in": "r²SCAN", "starting_structure": "a guess, made by putting other elements into another crystal's structure, with its cell estimated from like compounds, by learned potentials and a fit to DFT's volumes"}, "values": {"band_gap_eV": 0.54, "gap_type": "indirect", "valence_top_at": "Γ", "conduction_bottom_at": "zone-boundary point k = (0, 0.5, 1)", "least_direct_gap_eV": 1.86, "least_direct_gap_at": "Γ", "band_gap_with_spin_orbit_eV": 0.52, "least_direct_gap_with_spin_orbit_eV": 1.44}, "ground_state": {"method": "r²SCAN", "program": "dft", "energy_above_hull_meV_per_atom": 28, "band_gap_eV": 0.74, "band_gap_with_spin_orbit_eV": 0.71, "magnetic_order": "none"}, "run_times": {"this_property": ["HSE06 single point, 2 runs (8 atoms): 16 s (16 k-points) and 23 s (64 k-points) on 16 vCPUs (Intel Xeon).", "HSE06+SOC single point (8 atoms, 16 k-points): 1.9 min on 32 vCPUs (Intel Xeon).", "Together these used 71 vCPU-minutes."]}}